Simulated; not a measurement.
{"material": "P-3m1 Nd₂O₂Se(0001) on Pnma TaVO₅(010)", "family": "junctions of semiconductors and insulators", "design": {"substrate": "TaVO5", "film": "Nd2O2Se", "fit": 1}, "method": "One abrupt interface between two stoichiometric slabs in vacuum, at 0 K, with the film strained to the substrate. Indices are on the axes of each space group's standard setting. Each crystal was relaxed beforehand in r²SCAN+rVV10 in VASP. The learned potential PET-MAD ranked its faces and endings, and with D3 chose the arrangement, and but for magnetic metals and some other magnets set the film's thinning and inner displacements and each slab's far face, which DFT holds as they are. r²SCAN+rVV10 in our DFT code (PAW, 480 eV, dipole correction) relaxed up to 6 Å on each side of the interface, and the same atoms of each slab alone, for up to three pairs of endings. The values are those of the pair with the highest work of separation less the cost of its two cuts, which is the potential's less what the bare slabs gain in DFT. Band edges are those of the unstrained bulk crystals in HSE06, plus any spin–orbit shift from r²SCAN in VASP, lined up by the atoms' potentials in each slab's middle, and followed to the interface along any field there.", "check_against_measurements": {"summary": "The valence offsets were compared with published measurements on 103 pairs, whatever face was measured, and the conduction offsets on 40, many of them derived from measured gaps. They were 0.91 and 0.93 eV off (root mean square). Half of the valence offsets were within 0.38 eV, but 19 missed by over 1 eV, and the worst by 3.9 eV. Sorted afterwards, those with a face that is said to be made neutral by a partly filled plane, or with a warning of a field, did no better than predicting no change, and those with a gap of over 6 eV were about 1.2 eV off. The work and the dipole are unchecked. About a fifth of the library was added after this comparison: most of its magnets, ordered alloys and semimetals, every crystal of over 24 atoms, and those with Pr, Nd or a noble gas.", "properties": {"valence offset": {"bar": "missed, with a mean error in a change of 0.92 eV, against a bar of 0.35 and 1.76 for predicting no change", "least_change_taken_as_resolved": "0.95 eV"}, "conduction offset": {"bar": "missed, with a mean error in a change of 0.70 eV, against a bar of 0.35 and 1.42 for predicting no change", "least_change_taken_as_resolved": "0.95 eV"}}}, "warnings": ["The 4f electrons of Nd are held in the core, as for a trivalent atom, by pslibrary's PAW files with an added f projector that was set by agreement with VASP.", "Only those faces of TaVO₅ that have small cells were tried, so it may have one of lower energy.", "In real Nd₂O₂Se, 4f levels can lie inside this gap, which may then be narrower, and neither code has them.", "Nothing tests how far the two crystals would react in time, or whether this interface could be grown. Other faces, endings or oxygen contents can give very different values."], "caution": "Some of these results are doubtful; see the notes after them.", "substrate": {"formula": "TaVO5", "space_group": "Pnma", "lattice_lengths_A": [11.886, 5.54, 6.951], "face": "(010)", "cells_in_the_ending": 1, "outer_planes_before_relaxing": "O₃, Ta₂V₂O₄ at 1.4 Å, O₆ at 2.8 Å (the cut goes through a plane of O₆, and leaves it partly filled, with O₃)", "on_the_relaxed_bare_face": "each element's outermost atom lies at a depth of 0.0 Å for O, 1.5 Å for V and 1.7 Å for Ta", "hse06_gap_eV": 3.5, "r2scan_rvv10_gap_without_spin_orbit_coupling_eV": 2.52, "spin_orbit_coupling_included": true, "bare_ionisation_energy_eV": 9.64, "bare_electron_affinity_eV": 6.15}, "film": {"formula": "Nd2O2Se", "space_group": "P-3m1", "lattice_lengths_A": [3.991, 3.991, 7.023], "face": "(0001)", "cells_in_the_ending": 1, "outer_planes_before_relaxing": "O, Nd at 0.6 Å, Se at 2.6 Å", "on_the_relaxed_bare_face": "each element's outermost atom lies at a depth of 0.0 Å for O, 0.6 Å for Nd and 2.6 Å for Se", "note": "The lattice lengths are the unstrained crystal's, and the bare levels the strained film's.", "hse06_gap_eV": 2.98, "r2scan_rvv10_gap_without_spin_orbit_coupling_eV": 2.46, "spin_orbit_coupling_included": true, "bare_ionisation_energy_eV": 4.86, "bare_electron_affinity_eV": 1.87}, "fit": "6 cells of Nd₂O₂Se(0001) on 1 of TaVO₅(010), with [1-100] along [001], in 82.6 Å² and 188 atoms; the film is strained by +0.6% and −0.7% in the plane and +0.2% along its normal", "values": {"valence_offset_eV": 2.97, "conduction_offset_eV": 2.45, "work_of_separation_J_per_m2": 1.26, "shortest_distance_across_A": 1.78, "interface_dipole_eV": -1.82, "alignment": "staggered (type II), with the lower conduction edge in TaVO₅ and the higher valence edge in Nd₂O₂Se"}, "standard_errors": {}, "definitions": {"valence_offset_eV": "The film's valence edge less the substrate's.", "conduction_offset_eV": "The film's conduction edge less the substrate's.", "work_of_separation_J_per_m2": "The energy to part the interface into two relaxed slabs, with the film still strained.", "shortest_distance_across_A": "The shortest distance between an atom of the substrate and one of the film.", "interface_dipole_eV": "How far joining raises the film's levels against the substrate's, from where a common vacuum level puts them."}, "search": ["the learned potential PET-MAD, with D3's dispersion, relaxed 32 placings, and has a work of separation of 1.40 J/m² for this one", "TaVO₅ ends, before relaxing and in one cell of its face, in O₃, Ta₂V₂O₄ at 1.4 Å, O₆ at 2.8 Å (the cut goes through a plane of O₆, and leaves it partly filled, with O₃)", "Nd₂O₂Se ends, before relaxing and in one cell of its face, in O, Nd at 0.6 Å, Se at 2.6 Å", "the potential has no spin, and was given La in place of Nd"], "other_endings": [], "bonding": "shortest distance across 1.78 Å (O–V, the film's atom first); contacts within 1.17 times their covalent radii and 0.7 Å of both atoms' shortest: O–V 1.2 per nm² at 1.78 Å, O–Ta 1.2 per nm² at 1.93 Å, Nd–O 12.1 per nm² at 2.39–2.81 Å, Nd–V 1.2 per nm² at 3.32 Å", "structure": {"cell_A": [[6.951, 0.0, 0.0], [0.0, 11.886, 0.0], [0.0, 0.0, 53.76]], "symbols": "O O O Ta Ta V V O O O O O O O O O O Ta Ta V V O O O O O O O O O O Ta Ta V V O O O O O O O O O O Ta Ta V V O O O O O O O O O O Ta Ta V V O O O O O O O O O O Ta Ta V V O O O O O O O O O O Ta Ta V V O O O O O O O O Nd Se Nd O O Nd Se Nd O O Nd Se Nd O O Nd Se Nd O O Nd Se Nd O O Nd Se Nd O O Nd Se Nd O O Nd Se Nd O O Nd Se Nd O O Nd Se Nd O O Nd Se Nd O O Nd Se Nd O O Nd Se Nd O O Nd Se Nd O O Nd Se Nd O O Nd Se Nd O O Nd Se Nd O O Nd Se Nd O", "substrate_atoms": 98, "positions_from_the_learned_potential_A": [[5.65, 4.47, 7.26], [4.53, 10.28, 7.19], [3.22, 6.56, 6.87], [1.22, 0.95, 8.78], [2.49, 6.73, 8.41], [6.74, 4.22, 8.36], [3.51, 10.29, 8.38], [0.46, 2.47, 8.03], [2.83, 8.71, 8.58], [1.06, 5.39, 8.18], [2.18, 11.52, 7.89], [2.55, 1.63, 9.84], [0.97, 7.41, 9.86], [6.91, 0.14, 9.81], [3.63, 5.9, 9.69], [4.41, 10.78, 9.84], [5.96, 4.43, 9.91], [5.76, 11.17, 11.21], [4.68, 5.32, 11.17], [0.19, 7.84, 11.22], [3.41, 1.96, 11.36], [6.76, 9.56, 11.11], [3.6, 3.61, 11.37], [5.64, 6.99, 11.27], [4.86, 1.13, 11.37], [5.87, 4.49, 12.57], [4.56, 10.44, 12.57], [3.48, 5.94, 12.58], [0.0, 0.0, 12.58], [1.08, 7.39, 12.59], [2.4, 1.45, 12.59], [1.1, 0.69, 13.96], [2.38, 6.64, 13.96], [6.76, 4.11, 13.96], [3.67, 10.05, 13.96], [0.18, 2.42, 13.96], [3.3, 8.37, 13.96], [1.27, 4.99, 13.96], [2.21, 10.93, 13.96], [2.4, 1.45, 15.34], [1.08, 7.39, 15.34], [0.0, 0.0, 15.35], [3.48, 5.94, 15.35], [4.56, 10.44, 15.36], [5.87, 4.49, 15.36], [5.85, 11.19, 16.73], [4.57, 5.25, 16.73], [0.19, 7.78, 16.73], [3.28, 1.84, 16.73], [6.77, 9.46, 16.73], [3.65, 3.52, 16.73], [5.68, 6.9, 16.73], [4.74, 0.95, 16.73], [5.87, 4.49, 18.11], [4.56, 10.44, 18.11], [3.48, 5.94, 18.12], [0.0, 0.0, 18.12], [1.08, 7.39, 18.13], [2.4, 1.45, 18.13], [1.1, 0.69, 19.5], [2.38, 6.64, 19.5], [6.76, 4.11, 19.5], [3.67, 10.05, 19.5], [0.18, 2.42, 19.5], [3.3, 8.37, 19.5], [1.27, 4.99, 19.5], [2.21, 10.93, 19.5], [2.51, 1.34, 20.85], [0.99, 7.34, 20.88], [0.02, 0.09, 21.01], [3.45, 6.08, 21.02], [4.52, 10.55, 20.92], [5.85, 4.57, 20.87], [5.78, 11.22, 22.28], [4.6, 5.19, 22.22], [0.17, 7.82, 22.25], [3.26, 1.89, 22.23], [6.6, 9.41, 22.07], [3.55, 3.55, 21.99], [5.8, 6.74, 22.54], [4.71, 0.97, 22.5], [5.7, 4.0, 23.48], [4.64, 10.43, 23.77], [3.62, 5.69, 23.86], [0.12, 11.55, 23.78], [1.29, 7.8, 23.58], [2.16, 1.75, 23.51], [1.19, 0.68, 24.9], [2.32, 6.64, 24.74], [6.66, 4.06, 24.85], [4.62, 9.54, 25.22], [0.33, 2.46, 25.26], [3.42, 8.24, 25.24], [0.87, 5.31, 24.55], [2.76, 11.8, 25.37], [2.28, 6.22, 26.53], [6.1, 8.92, 25.41], [5.7, 4.42, 26.16], [6.76, 10.19, 46.89], [0.98, 0.28, 46.31], [2.13, 10.19, 44.21], [6.77, 10.19, 42.1], [0.99, 0.29, 41.5], [6.76, 10.19, 39.73], [0.98, 0.29, 39.12], [2.14, 10.19, 37.09], [6.77, 10.19, 35.07], [0.99, 0.29, 34.46], [6.76, 10.19, 32.69], [0.98, 0.29, 31.99], [2.15, 10.25, 29.9], [6.79, 10.07, 27.77], [0.63, 0.33, 26.77], [6.76, 2.27, 46.89], [0.98, 4.25, 46.31], [2.13, 2.27, 44.21], [6.77, 2.27, 42.1], [0.99, 4.25, 41.5], [6.76, 2.27, 39.73], [0.98, 4.25, 39.12], [2.14, 2.27, 37.09], [6.77, 2.27, 35.07], [0.99, 4.25, 34.46], [6.76, 2.27, 32.69], [0.98, 4.24, 32.0], [2.13, 2.22, 29.94], [6.65, 2.39, 27.78], [1.12, 4.07, 27.55], [3.29, 0.28, 46.89], [4.45, 2.27, 46.31], [5.61, 0.29, 44.21], [3.3, 0.29, 42.1], [4.46, 2.27, 41.5], [3.29, 0.29, 39.73], [4.45, 2.27, 39.12], [5.61, 0.29, 37.09], [3.3, 0.29, 35.07], [4.46, 2.27, 34.46], [3.29, 0.29, 32.69], [4.44, 2.26, 31.99], [5.61, 0.25, 29.87], [3.27, 0.35, 27.71], [4.32, 2.19, 27.29], [6.76, 6.23, 46.89], [0.98, 8.21, 46.31], [2.13, 6.23, 44.21], [6.77, 6.23, 42.1], [0.99, 8.21, 41.5], [6.76, 6.23, 39.73], [0.98, 8.21, 39.12], [2.14, 6.23, 37.09], [6.77, 6.23, 35.07], [0.99, 8.21, 34.46], [6.76, 6.23, 32.69], [0.98, 8.22, 32.0], [2.14, 6.21, 30.03], [6.91, 6.15, 27.79], [0.99, 8.3, 27.48], [3.29, 4.25, 46.89], [4.45, 6.23, 46.31], [5.61, 4.25, 44.21], [3.3, 4.25, 42.1], [4.46, 6.23, 41.5], [3.29, 4.25, 39.73], [4.45, 6.23, 39.12], [5.61, 4.25, 37.09], [3.3, 4.25, 35.07], [4.46, 6.23, 34.46], [3.29, 4.25, 32.69], [4.46, 6.23, 32.01], [5.61, 4.24, 30.0], [3.39, 4.35, 27.76], [4.67, 6.38, 27.65], [3.29, 8.21, 46.89], [4.45, 10.19, 46.31], [5.61, 8.21, 44.21], [3.3, 8.21, 42.1], [4.46, 10.2, 41.5], [3.29, 8.21, 39.73], [4.45, 10.19, 39.12], [5.61, 8.21, 37.09], [3.3, 8.21, 35.07], [4.46, 10.2, 34.46], [3.29, 8.21, 32.69], [4.46, 10.2, 32.0], [5.64, 8.27, 29.99], [3.27, 8.07, 27.91], [4.46, 10.23, 26.88]], "relaxed_positions_A": [[5.65, 4.47, 7.26], [4.53, 10.28, 7.19], [3.22, 6.56, 6.87], [1.22, 0.95, 8.78], [2.49, 6.73, 8.41], [6.74, 4.22, 8.36], [3.51, 10.29, 8.38], [0.46, 2.47, 8.03], [2.83, 8.71, 8.58], [1.06, 5.39, 8.18], [2.18, 11.52, 7.89], [2.55, 1.63, 9.84], [0.97, 7.41, 9.86], [6.91, 0.14, 9.81], [3.63, 5.9, 9.69], [4.41, 10.78, 9.84], [5.96, 4.43, 9.91], [5.76, 11.17, 11.21], [4.68, 5.32, 11.17], [0.19, 7.84, 11.22], [3.41, 1.96, 11.36], [6.76, 9.56, 11.11], [3.6, 3.61, 11.37], [5.64, 6.99, 11.27], [4.86, 1.13, 11.37], [5.87, 4.49, 12.57], [4.56, 10.44, 12.57], [3.48, 5.94, 12.58], [0.0, 0.0, 12.58], [1.08, 7.39, 12.59], [2.4, 1.45, 12.59], [1.1, 0.69, 13.96], [2.38, 6.64, 13.96], [6.76, 4.11, 13.96], [3.67, 10.05, 13.96], [0.18, 2.42, 13.96], [3.3, 8.37, 13.96], [1.27, 4.99, 13.96], [2.21, 10.93, 13.96], [2.4, 1.45, 15.34], [1.08, 7.39, 15.34], [0.0, 0.0, 15.35], [3.48, 5.94, 15.35], [4.56, 10.44, 15.36], [5.87, 4.49, 15.36], [5.85, 11.19, 16.73], [4.57, 5.25, 16.73], [0.19, 7.78, 16.73], [3.28, 1.84, 16.73], [6.77, 9.46, 16.73], [3.65, 3.52, 16.73], [5.68, 6.9, 16.73], [4.74, 0.95, 16.73], [5.87, 4.49, 18.11], [4.56, 10.44, 18.11], [3.48, 5.94, 18.12], [0.0, 0.0, 18.12], [1.08, 7.39, 18.13], [2.4, 1.45, 18.13], [1.1, 0.69, 19.5], [2.38, 6.64, 19.5], [6.76, 4.11, 19.5], [3.67, 10.05, 19.5], [0.18, 2.42, 19.5], [3.3, 8.37, 19.5], [1.27, 4.99, 19.5], [2.21, 10.93, 19.5], [2.52, 1.4, 20.77], [1.04, 7.37, 20.87], [0.03, 0.08, 20.97], [3.48, 6.04, 20.95], [4.51, 10.54, 20.9], [5.84, 4.53, 20.85], [5.78, 11.24, 22.3], [4.61, 5.2, 22.26], [0.17, 7.85, 22.23], [3.26, 1.89, 22.19], [6.54, 9.41, 22.01], [3.52, 3.58, 22.07], [5.8, 6.76, 22.48], [4.76, 1.02, 22.4], [5.75, 4.06, 23.45], [4.59, 10.54, 23.73], [3.6, 5.78, 23.81], [0.14, 11.51, 23.73], [1.21, 7.89, 23.59], [2.18, 1.64, 23.44], [1.15, 0.65, 24.93], [2.3, 6.72, 24.74], [6.72, 4.08, 24.86], [4.57, 9.65, 25.22], [0.36, 2.43, 25.18], [3.4, 8.32, 25.21], [0.87, 5.39, 24.49], [2.76, 11.9, 25.46], [2.32, 6.21, 26.47], [6.06, 9.03, 25.35], [5.69, 4.43, 26.09], [6.76, 10.19, 46.61], [0.97, 0.29, 46.03], [2.13, 10.2, 43.93], [6.77, 10.2, 41.82], [0.98, 0.29, 41.21], [6.76, 10.2, 39.45], [0.97, 0.29, 38.84], [2.13, 10.2, 36.81], [6.77, 10.2, 34.78], [0.98, 0.29, 34.17], [6.76, 10.2, 32.41], [0.97, 0.3, 31.8], [2.13, 10.25, 29.7], [6.77, 10.03, 27.73], [0.46, 0.27, 26.7], [6.76, 2.27, 46.61], [0.97, 4.25, 46.03], [2.13, 2.27, 43.93], [6.77, 2.28, 41.82], [0.98, 4.26, 41.21], [6.76, 2.27, 39.45], [0.97, 4.25, 38.84], [2.13, 2.27, 36.81], [6.77, 2.28, 34.78], [0.98, 4.26, 34.17], [6.76, 2.27, 32.41], [0.97, 4.25, 31.81], [2.1, 2.25, 29.75], [6.64, 2.39, 27.72], [1.1, 4.1, 27.28], [3.28, 0.29, 46.61], [4.44, 2.27, 46.03], [5.6, 0.29, 43.93], [3.29, 0.29, 41.82], [4.46, 2.28, 41.21], [3.28, 0.29, 39.45], [4.45, 2.27, 38.84], [5.61, 0.29, 36.81], [3.29, 0.29, 34.78], [4.46, 2.28, 34.17], [3.28, 0.29, 32.41], [4.44, 2.27, 31.8], [5.61, 0.26, 29.71], [3.34, 0.41, 27.74], [4.37, 2.28, 27.22], [6.76, 6.23, 46.61], [0.97, 8.21, 46.03], [2.13, 6.24, 43.93], [6.77, 6.24, 41.82], [0.98, 8.22, 41.21], [6.76, 6.24, 39.45], [0.97, 8.22, 38.84], [2.13, 6.24, 36.81], [6.77, 6.24, 34.78], [0.98, 8.22, 34.17], [6.76, 6.24, 32.41], [0.97, 8.22, 31.81], [2.14, 6.21, 29.86], [6.91, 6.16, 27.73], [0.98, 8.24, 27.28], [3.28, 4.25, 46.61], [4.44, 6.23, 46.03], [5.6, 4.26, 43.93], [3.29, 4.26, 41.82], [4.46, 6.24, 41.21], [3.28, 4.25, 39.45], [4.45, 6.23, 38.84], [5.61, 4.25, 36.81], [3.29, 4.26, 34.78], [4.46, 6.24, 34.17], [3.28, 4.25, 32.41], [4.46, 6.24, 31.81], [5.62, 4.25, 29.82], [3.39, 4.37, 27.69], [4.68, 6.38, 27.49], [3.28, 8.21, 46.61], [4.44, 10.19, 46.03], [5.6, 8.22, 43.93], [3.29, 8.22, 41.82], [4.46, 10.2, 41.21], [3.28, 8.22, 39.45], [4.45, 10.2, 38.84], [5.61, 8.22, 36.81], [3.29, 8.22, 34.78], [4.46, 10.2, 34.17], [3.28, 8.22, 32.41], [4.45, 10.2, 31.8], [5.62, 8.26, 29.81], [3.25, 8.06, 27.83], [4.43, 10.26, 26.89]], "largest_force_eV_per_A": 0.046}, "notes_on_the_results": {"warnings": ["TaVO₅'s bare levels, and so the dipole, are those of its partly filled plane, and may be far from a real surface's. So may the line-up, where the crystals hardly bond.", "The slab of Nd₂O₂Se carries a field, by which its levels are put 0.12 eV higher at the interface than in its middle. The values are less sure for that.", "The joined cell has rearranged, moving an atom of O in TaVO₅ by 2.3 Å, and another search could end elsewhere.", "The crystals have begun to react or mix, and the values include that. These atoms have lost at least half of their shortest bonds to their own crystal, and are bonded to the other: 1 O of TaVO₅ (from V to Nd).", "Alone, the slab of TaVO₅ has rearranged, moving an atom of O by 1.3 Å, much as in the joined cell. Its bare levels are that slab's, and the work is measured against it."]}, "run_times": ["structure search with the learned potential PET-MAD and D3 (188 atoms): 443 s on 16 vCPUs (AMD EPYC).", "r²SCAN+rVV10 potentials and edges of a bulk crystal in our DFT code, 2 runs (5 to 28 atoms): 5 to 12 s each on 16 vCPUs (AMD EPYC, Intel Xeon).", "HSE06 band edges of a bulk crystal in our DFT code (28 atoms): 8 s on 60 vCPUs (AMD EPYC).", "HSE06 band edges of a bulk crystal in our DFT code (5 atoms): 28 s on 16 vCPUs (AMD EPYC).", "r²SCAN+rVV10 relaxation of a slab in our DFT code, 3 runs (90 to 188 atoms): 75 to 853 s each on 16 vCPUs (AMD EPYC, Intel Xeon).", "r²SCAN+rVV10 single point of a slab in our DFT code, 3 runs (90 to 188 atoms): 63 to 634 s each on 16 vCPUs (Intel Xeon)."]}